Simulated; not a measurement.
{"material": "amorphous Mg₄₈Si₃₆Sr₁₆ oxynitride with 20% N", "family": "silicate, aluminate and oxynitride glasses", "design": {"Al": 0, "Mg": 48, "Sr": 16, "La": 0, "Y": 0, "Sc": 0, "Ta": 0, "Ti": 0, "nitrogen": 20}, "nominal_atomic_percent": {"Mg": 21.46, "Si": 16.1, "Sr": 7.15, "O": 44.23, "N": 11.06}, "method": "One small cell of this glass, which a learned potential quenched from the melt. r²SCAN in the DFT code relaxed the atoms without spin, in a cell whose volume the potential had set, and HSE06 was run on the result. A gap lies between a cell's highest filled and lowest empty levels at Γ, so tail and defect states count. The formation energy is from the elements' crystals and O₂ and N₂ molecules, with no correction. The quench is many orders of magnitude faster than any real melt's, and the glass has no hydrogen or pores, so a deposited film may be denser or lighter. This composition may crystallise, unmix or lose nitrogen when it is really melted.", "check_against_measurements": "None of these values has been checked against measurements.", "atoms_in_the_cell": {"Mg": 18, "N": 10, "O": 37, "Si": 14, "Sr": 6}, "shows_crystalline_order": false, "formation_energy_ev_per_atom": -2.575, "r2scan_gap_ev": 3.072, "hse06_gap_ev": 3.907, "relaxation": {"converged": true, "steps": 8, "energy_change_ev": -0.136, "largest_force_left_ev_per_angstrom": 0.041}, "structure_from_the_learned_potential": {"cubic_cell_side_angstrom": 10.305, "positions_angstrom": {"Mg": [[1.795, 2.021, 5.705], [5.109, 6.444, 6.037], [7.305, 9.13, 1.369], [5.168, 8.788, 3.504], [4.882, 3.746, 0.729], [9.91, 1.76, 0.711], [9.763, 4.779, 9.122], [1.785, 3.965, 0.441], [8.152, 7.916, 4.599], [3.217, 8.325, 6.209], [4.407, 9.118, 9.246], [0.988, 6.845, 7.762], [3.324, 6.128, 3.281], [4.073, 3.041, 3.86], [9.472, 4.57, 6.16], [6.396, 6.316, 2.677], [7.075, 2.269, 2.563], [3.763, 5.556, 8.578]], "N": [[5.946, 5.589, 0.713], [6.115, 2.924, 4.388], [3.582, 7.167, 10.021], [5.61, 3.049, 7.332], [5.11, 8.45, 5.535], [0.855, 0.966, 7.368], [6.422, 0.735, 6.021], [7.357, 4.952, 6.058], [1.058, 8.547, 6.329], [3.042, 6.214, 6.743]], "O": [[4.606, 7.221, 2.262], [9.071, 1.186, 9.279], [8.867, 8.67, 0.285], [6.853, 3.146, 0.731], [9.271, 2.864, 7.231], [0.598, 0.09, 0.789], [5.947, 8.284, 0.191], [4.446, 0.667, 10.197], [0.92, 1.357, 4.082], [7.065, 8.138, 3.044], [5.621, 5.825, 7.858], [3.852, 1.921, 5.534], [6.389, 0.582, 1.711], [7.476, 4.426, 8.861], [2.348, 7.664, 4.166], [9.989, 7.809, 3.991], [3.486, 3.928, 9.76], [4.36, 2.351, 2.006], [5.973, 9.32, 8.05], [0.691, 3.102, 1.92], [7.802, 8.806, 6.243], [8.785, 5.138, 0.544], [0.535, 8.83, 8.84], [2.195, 5.651, 1.656], [5.366, 5.558, 4.267], [0.53, 2.99, 9.437], [1.27, 5.819, 9.573], [9.89, 3.559, 4.388], [7.659, 4.987, 3.333], [2.843, 4.534, 4.355], [1.09, 7.901, 0.919], [8.982, 1.71, 2.641], [1.763, 3.735, 6.635], [0.803, 5.886, 5.331], [4.02, 10.065, 2.489], [2.937, 9.585, 7.883], [9.583, 5.982, 7.655]], "Si": [[5.519, 2.129, 5.859], [0.925, 7.536, 5.0], [2.095, 6.693, 0.391], [0.006, 2.473, 3.278], [1.313, 9.653, 7.591], [2.248, 5.043, 5.813], [6.681, 4.527, 4.57], [0.112, 9.022, 0.132], [6.515, 4.483, 7.472], [4.763, 0.805, 1.504], [6.221, 9.411, 6.413], [7.284, 4.645, 0.21], [5.005, 7.042, 0.656], [10.114, 1.983, 8.3]], "Sr": [[8.875, 1.007, 5.606], [1.703, 9.672, 2.808], [3.271, 2.048, 8.302], [6.738, 1.317, 8.917], [7.775, 7.534, 8.53], [9.986, 5.498, 2.679]]}}, "structure_relaxed_by_dft": {"cubic_cell_side_angstrom": 10.305, "positions_angstrom": {"Mg": [[1.816, 2.045, 5.66], [5.093, 6.402, 6.037], [7.313, 9.098, 1.38], [5.165, 8.776, 3.511], [4.891, 3.733, 0.707], [9.901, 1.759, 0.683], [9.765, 4.793, 9.145], [1.772, 3.973, 0.411], [8.081, 7.804, 4.644], [3.231, 8.299, 6.234], [4.411, 9.136, 9.27], [1.02, 6.819, 7.765], [3.274, 6.146, 3.281], [4.157, 3.133, 3.882], [9.461, 4.564, 6.184], [6.359, 6.3, 2.7], [7.093, 2.261, 2.545], [3.769, 5.556, 8.588]], "N": [[5.934, 5.59, 0.723], [6.224, 2.9, 4.419], [3.568, 7.164, 10.022], [5.595, 3.095, 7.319], [5.118, 8.413, 5.528], [0.888, 0.971, 7.363], [6.394, 0.721, 6.137], [7.349, 5.022, 6.082], [1.102, 8.524, 6.341], [3.024, 6.198, 6.751]], "O": [[4.583, 7.207, 2.278], [9.086, 1.161, 9.249], [8.863, 8.664, 0.263], [6.875, 3.165, 0.737], [9.235, 2.812, 7.18], [0.6, 0.094, 0.783], [5.911, 8.3, 0.234], [4.473, 0.713, 10.2], [0.949, 1.377, 4.039], [7.045, 8.128, 3.06], [5.619, 5.852, 7.892], [3.883, 1.966, 5.505], [6.423, 0.571, 1.713], [7.488, 4.442, 8.867], [2.303, 7.675, 4.135], [9.93, 7.822, 4.041], [3.479, 3.923, 9.757], [4.433, 2.37, 2.037], [5.962, 9.249, 8.063], [0.684, 3.098, 1.89], [7.784, 8.804, 6.24], [8.793, 5.155, 0.562], [0.568, 8.819, 8.842], [2.178, 5.645, 1.66], [5.339, 5.463, 4.258], [0.495, 3.003, 9.399], [1.272, 5.805, 9.58], [9.893, 3.578, 4.363], [7.696, 5.069, 3.381], [2.816, 4.545, 4.356], [1.074, 7.9, 0.925], [8.998, 1.704, 2.651], [1.725, 3.734, 6.622], [0.776, 5.899, 5.327], [4.053, 10.07, 2.472], [2.959, 9.585, 7.884], [9.615, 5.966, 7.661]], "Si": [[5.545, 2.131, 5.873], [0.903, 7.548, 4.995], [2.08, 6.689, 0.395], [0.017, 2.488, 3.266], [1.332, 9.653, 7.59], [2.214, 5.043, 5.813], [6.725, 4.531, 4.592], [0.112, 9.025, 0.114], [6.507, 4.513, 7.492], [4.802, 0.821, 1.504], [6.2, 9.379, 6.431], [7.293, 4.664, 0.214], [4.982, 7.048, 0.671], [10.103, 1.974, 8.258]], "Sr": [[8.777, 0.961, 5.522], [1.731, 9.701, 2.787], [3.26, 2.084, 8.271], [6.753, 1.314, 8.849], [7.753, 7.495, 8.475], [9.997, 5.533, 2.698]]}}, "run_times": ["a learned potential's quench at 7 K/ps in LAMMPS, 4 melts to a run, 4 runs (396 to 400 atoms): 2,886 to 5,282 s each on 4 vCPUs (AMD EPYC, Intel Xeon).", "a learned potential's quench of 6 small cells in LAMMPS (78 atoms): 278 s on 4 vCPUs (AMD EPYC).", "r²SCAN relaxation, 6 runs (76 to 85 atoms): 27 to 79 s each on 16 vCPUs (AMD EPYC, Intel Xeon).", "r²SCAN single point, 6 runs (76 to 85 atoms): 8 to 12 s each on 16 vCPUs (AMD EPYC).", "HSE06 single point, 6 runs (76 to 85 atoms): 20 to 36 s each on 16 vCPUs (AMD EPYC, Intel Xeon)."]}